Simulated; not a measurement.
{"formula": "Ca3Cu3Zn", "space_group": "Cmcm", "property": "plasma frequency and Fermi velocity", "method": {"name": "r²SCAN", "program": "The DFT code and BoltzTraP2 26.3.1", "known_error": "In our tests on 28 metals, its plasma frequencies missed the measured ones by 13% in the median and were mostly too high, most of all in the magnets Fe and FeSn, at 1.7 and 2.6 times the measured."}, "notes": ["BoltzTraP2 interpolated the bands from 949 irreducible k-points. The sums over the Fermi surface are at 300 K, without spin–orbit coupling. The plasma frequency is Drude's, unscreened. All electrons are taken to have one mean free path λ, which isn't calculated. Correlations that make electrons heavier are left out."], "caution": "The crystal's structure or ground state is in some doubt; see the notes after the results.", "values": {"plasma_frequency_eV": 3.55, "rms_fermi_velocity_1e5_m_per_s": 4.54, "resistivity_times_mean_free_path_1e-16_ohm_m2": 19.3, "lowest_plasma_frequency_eV": 2.39, "highest_plasma_frequency_eV": 4.14, "resistivity_times_mean_free_path_along_best_axis_1e-16_ohm_m2": 15.2, "resistivity_times_mean_free_path_along_worst_axis_1e-16_ohm_m2": 36.0}, "structure": {"cell": {"a": 4.214, "b": 10.643, "c": 13.43}, "sites": [["Ca", "4c", 0, 0.0113, 0.25], ["Ca", "8f", 0, 0.2755, 0.6053], ["Cu", "4c", 0, 0.3214, 0.25], ["Cu", "8f", 0, 0.4376, 0.0851], ["Zn", "4a", 0, 0, 0]], "relaxed_in": "r²SCAN", "starting_structure": "a guess, made by putting other elements into another crystal's structure, and relaxing or resizing it with learned potentials"}, "ground_state": {"method": "r²SCAN", "program": "dft", "energy_above_hull_meV_per_atom": 0, "magnetic_order": "none"}, "notes_on_the_results": {"notes": ["The plasma frequency is 4.14 eV along a, 3.85 along c and 2.39 along b, with a root mean square of 3.55. On their own k-mesh, these sums have 0.50 states per eV and atom at the Fermi level.", "The resistivity times λ is 15.2 × 10⁻¹⁶ Ω m² along a, 16.1 along c and 36.0 along b, with a harmonic mean of 19.3.", "The remaining notes are on the crystal's structure and ground state.", "Learned potentials relaxed some other structures of this formula and put them higher, and DFT didn't calculate them, so one may still be lower."]}, "run_times": {"this_property": ["r²SCAN single point with band energies, 8 runs (14 atoms, 180 k-points): from 16 s (bands at 60 k-points) to 78 s (bands at 320 k-points) on 16 vCPUs, summing to 4.4 min.", "BoltzTraP2, band interpolation and Boltzmann transport, 4 runs (14 atoms): from 3 s (8 bands, 60 irreducible k-points) to 9 s (10 bands, 949 irreducible k-points) on 4 vCPUs (AMD EPYC), summing to 21 s.", "Together these used 71 vCPU-minutes."]}}